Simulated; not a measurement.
{"title": "Diffusion of Cu through orthorhombic MoN, as an interstitial", "series": ["Cu in conducting nitrides, between the sites", "Guests in orthorhombic MoN, between the sites"], "method": "Plane-wave PAW DFT in our DFT code, in a neutral periodic cell of the ideal crystal, of fixed size, at 0 K, with no zero-point energy or spin–orbit coupling. The learned potential PET-OMat-S 1.0 proposed starting structures, and gives none of the values. r²SCAN relaxed them with quicker settings: a 2×2×2 k-mesh, a smearing of 0.2 eV, coarser grids, larger cores for a host's late metals, and plane waves that fade out around 390 eV. r²SCAN's energies are single points at those structures, on a 7×7×6 mesh (interpolated from a coarser one) with that cutoff at 510 eV and a search for lower electronic and magnetic states, and are extrapolated from a smearing of 0.1 eV to none. PBEsol, RPBE and optB86b-vdW gave single points on the coarse mesh, with spin only where r²SCAN has moments and with those structures stretched to each one's own lattice, and take r²SCAN's correction for the mesh. HSE06 did likewise at r²SCAN's lattice, for r²SCAN's lowest form and highest saddle alone, though a hybrid on so coarse a mesh is unreliable in a conductor.", "search": "The potential found 17 forms and tried 61 paths between them. r²SCAN then made 24 relaxations, screened the saddles that could matter by single points, and made 12 climbing-image elastic bands, from bent starts. No saddle's vibrations were calculated. The search lets the guest push out a host atom that stays near, but adds no other defect to the ideal crystal. This is diffusion through the perfect lattice, while in a real film grain boundaries are often much faster.", "definitions": "The migration barrier is the highest saddle of the lowest path found on which the guest can travel without end, over the defect's lowest form. The highest saddle over the guest's own element is the solution energy plus the barrier. The guest comes from face-centred cubic Cu. A relaxation volume is by how much the defect would swell the crystal at a fixed shape (which the bulk modulus also assumes), and directions are on the conventional cell's three axes.", "known_errors": "Interstitials' barriers in compounds haven't been checked against measurements. In tests, a final mesh 1.6 times as dense moved 9 barriers by 0.01 eV on average (0.4% of their size, and 0.03 eV at most), and 21 vacancies' formation energies by 0.03 eV on average (1.4% of their size, and 0.13 eV at most). Cells of twice the size moved 14 barriers by 0.09 eV on average (3.0% of their size, and 0.39 eV at most), and 12 vacancies' formation energies by 0.07 eV on average (2.3% of their size, and 0.29 eV at most). VASP in our DFT code's place moved 7 barriers by 0.01 eV on average (0.3% of their size, and 0.02 eV at most), and 4 vacancies' formation energies by 0.01 eV on average (0.3% of their size, and 0.02 eV at most). The search can miss a lower path or form. Of 53 routes that a test searched again, twice as hard and with other potentials, 4 ended with a saddle or a resting form over 0.1 eV lower, and 2 with one that much higher, by up to 23% of the barrier. ", "doubts": ["Some of these results are doubtful; see the notes after them."], "host": {"name": "orthorhombic MoN", "structure": "MnP type, a distortion of the NiAs stacking, as a model of the hexagonal δ phase, which is unstable at 0 K in r²SCAN", "space_group": "Pnma (62)", "r²SCAN lattice constants, Å": [5.619, 2.854, 5.016], "r²SCAN bulk modulus, GPa": 355, "supercell": "96 sites, at least 10.24 Å from their images", "formation energy, eV per atom": {"r²SCAN": -0.51, "PBEsol": -0.61, "RPBE": -0.22, "optB86b-vdW": -0.59}, "r²SCAN mean Bader charges, e": {"Mo": 1.48, "N": -1.48}, "r²SCAN chemical potentials, in eV from the pure elements'": {"Mo-rich": {"Mo": 0.0, "N": -1.03}, "N-rich": {"Mo": -1.03, "N": 0.0}}}, "values": {"migration barrier, eV": {"r²SCAN": 2.0, "PBEsol": 1.8, "RPBE": 1.53, "optB86b-vdW": 1.73, "HSE06": 2.11}, "solution energy, eV": {"r²SCAN": 6.53, "PBEsol": 6.39, "RPBE": 6.36, "optB86b-vdW": 6.4}, "highest saddle over the guest's own element, eV": {"r²SCAN": 8.53, "PBEsol": 8.19, "RPBE": 7.89, "optB86b-vdW": 8.13}, "directions": "That barrier is for travel along [0 1 0] or any equivalent.", "migration barrier within the (1 0 0) plane or any equivalent, eV": {"r²SCAN": 2.15, "PBEsol": 1.98, "RPBE": 1.7, "optB86b-vdW": 1.89}, "migration barrier in all three dimensions, eV": {"r²SCAN": 2.21, "PBEsol": 2.85, "RPBE": 2.25, "optB86b-vdW": 2.56}, "agreement": "r²SCAN, PBEsol, RPBE and optB86b-vdW put the migration barrier from 1.53 to 2.00 eV, a spread of 24% of r²SCAN's value."}, "rates": {"about": "Each is log₁₀ of a rate in s⁻¹, as ν exp(−E/kT) with that functional's energy. ν is 6.8 THz, the frequency in a sine-shaped well of the limiting hop's r²SCAN height, length and mass. That leaves out the entropy and the number of equivalent hops, which can add two or more decades, and an error of 0.1 eV is 0.75 decades at 400 °C.", "one interstitial's passages over the highest saddle": {"100 °C": {"r²SCAN": -14.1, "PBEsol": -11.5, "RPBE": -7.9, "optB86b-vdW": -10.5}, "400 °C": {"r²SCAN": -2.1, "PBEsol": -0.7, "RPBE": 1.3, "optB86b-vdW": -0.1}, "800 °C": {"r²SCAN": 3.5, "PBEsol": 4.4, "RPBE": 5.6, "optB86b-vdW": 4.7}}}, "the lowest form, in r²SCAN": {"form": "The guest lies off the sites, 1.62 Å from the nearest.", "guest's nearest atoms' distances, Å": {"N": [1.83, 1.85, 1.87], "Mo": [2.36]}, "guest's Bader charge, e": 0.33, "guest's Bader volume, Å³": 7.6, "guest's moment, μB": 0.0, "relaxation volume, Å³": 13.9, "atoms around the guest (x y z from it, Å)": "N 0.07 1.64 -0.82; N 0.09 -1.68 -0.77; N -0.17 0.00 1.87; Mo -1.58 -0.04 -1.75; Mo 1.45 -0.04 -1.89; Mo 1.44 1.59 1.06; Mo -1.54 -1.64 0.83; Mo -1.55 1.62 0.85; Mo 1.42 -1.61 1.08; N 2.65 -0.01 0.03; N -2.92 -0.01 -0.01; N -0.13 2.84 1.77; N -0.07 -0.03 -3.35; N -0.14 -2.90 1.77"}, "the highest saddle, in r²SCAN": {"on a hop in which": "the guest moves 1.64 Å and an atom of N moves 1.58 Å", "guest's nearest atoms' distances, Å": {"N": [1.73], "Mo": [2.2, 2.21]}, "guest's Bader charge, e": 0.1, "guest's Bader volume, Å³": 9.8, "guest's moment, μB": 0.0, "relaxation volume, Å³": 18.4, "atoms around the guest (x y z from it, Å)": "N -1.56 -0.68 -0.31; Mo 1.26 0.95 -1.54; Mo 1.21 -0.81 1.66; N -0.24 2.23 -0.34; N -0.35 0.76 2.17; Mo -1.86 1.03 -1.29; Mo -1.86 -0.62 1.60; N 2.47 0.81 0.57; Mo 1.12 -2.07 -1.30; Mo 1.07 2.28 1.48; N -0.38 0.83 -2.84; N -0.43 -2.06 2.21; Mo -1.77 2.23 1.21; Mo -1.81 -2.28 -1.28; N 2.42 -2.06 0.48; N 2.59 -0.62 -2.04; N -0.26 -3.39 -0.29; N -3.29 0.88 0.49"}, "path": {"about": "Energies here are r²SCAN's with the quicker settings, over form A, which is the lowest with the final ones. These hops can be repeated without end, and each round advances the guest by 2.85 Å along [0 1 0] on average.", "forms": {"A": {"energy, eV": 0.0, "form": "The guest lies off the sites, 1.62 Å from the nearest."}, "B": {"energy, eV": 1.41, "form": "The guest is on a site of N, 0.19 Å from its centre. An atom of N lies off the sites, 1.71 Å from the guest."}}, "hops": [{"from": "A", "to": "B", "in which": "the guest moves 1.64 Å and an atom of N moves 1.58 Å", "top, eV": 1.96}, {"from": "B", "to": "A", "in which": "the guest moves 1.64 Å and an atom of N moves 1.58 Å", "top, eV": 1.96}]}, "notes_on_the_results": {"doubts": ["With the quicker settings the perfect supercell distorts by itself, and gains 0.07 eV. Its defects may distort it differently, so their energies are uncertain by about that much."]}, "run_times": ["r²SCAN relaxation of the perfect supercell, in our DFT code (96 atoms): 48 s on 16 vCPUs (AMD EPYC).", "r²SCAN single points at the full cutoff, on the fine mesh with a search for lower electronic states, and on the coarse mesh, in our DFT code, 6 runs (96 to 97 atoms): 607 to 837 s each on 16 vCPUs (AMD EPYC, Intel Xeon).", "single points in PBEsol, RPBE, optB86b-vdW, in our DFT code, 2 runs (96 to 97 atoms): 63 to 628 s each on 8 vCPUs (AMD EPYC, Intel Xeon).", "relaxations of a reference crystal or molecule in each functional, in our DFT code, 8 runs (1 to 8 atoms): 6 to 66 s each on 8 vCPUs (AMD EPYC).", "a search for forms and paths with the learned potential PET-OMat-S 1.0, which only proposes structures (97 atoms): 623 s on 8 vCPUs (AMD EPYC).", "a stretch of the search for the lowest path, which is many r²SCAN relaxations and elastic bands, in our DFT code, 3 runs (97 atoms): 2 to 3,088 s each on 16 vCPUs (AMD EPYC).", "single points in HSE06, in our DFT code (97 atoms): 36 s on one H200."]}